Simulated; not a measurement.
{"formula": "FrClF4", "space_group": "Immm", "property": "effective masses", "method": {"name": "r²SCAN without spin–orbit coupling or phonons, as the bare bands' conductivity masses, averaged over each edge's carriers at 300 K", "program": "The DFT code and BoltzTraP2 26.3.1"}, "notes": ["A carrier's mass is the harmonic mean over directions.", "The distance to the next band is the least at one k-point, among the states within 0.1 eV of the edge.", "A density-of-states mass gives the effective density of states at 300 K, and can lie under the conductivity mass where a band isn't parabolic.", "Spin–orbit coupling on its heavy atoms can change the masses markedly.", "Values are capped at 50 mₑ. A heavier mass is only rough, and the interpolation's noise can make it far too light.", "Coordinates of k are in the reciprocal axes of the conventional cell.", "The remaining notes are on the crystal's structure and ground state.", "Nearly all the compounds of Fr from which the hull is built are copies of like elements' compounds, so a missing competing phase is likelier than usual.", "The gap of a halide in r²SCAN is typically 25 to 35% too narrow, by our tests."], "caution": "Some of these results are doubtful; see the notes after them.", "structure": {"cell": {"a": 5.656, "b": 6.939, "c": 12.148}, "sites": [["Fr", "4i", 0, 0, 0.217], ["Cl", "2b", 0, 0.5, 0.5], ["Cl", "2d", 0.5, 0, 0.5], ["F", "4g", 0, 0.2395, 0], ["F", "4j", 0.5, 0, 0.3494], ["F", "8l", 0, 0.3171, 0.3931]], "relaxed_in": "r²SCAN", "starting_structure": "a guess, made by putting other elements into another crystal's structure, with its cell estimated from like compounds, by learned potentials and a fit to DFT's volumes"}, "values": {"electron_mass_mₑ": 14, "electron_masses_by_direction_mₑ": {"along a": 6.8, "along c": 23, "along b": "over 50"}, "electron_density_of_states_mass_mₑ": 8.8, "effective_density_of_conduction_states_at_300_K_per_cm3": 6.6e+20, "conduction_bottom_at": "zone-boundary point k = (0, 0, 1)", "distance_to_the_next_conduction_band_eV": 0.02, "hole_mass_mₑ": 10, "hole_masses_by_direction_mₑ": {"along a": 6.8, "along b": 11, "along c": 16}, "hole_density_of_states_mass_mₑ": 6.9, "effective_density_of_valence_states_at_300_K_per_cm3": 4.6e+20, "valence_top_at": "zone-boundary point k = (0, 0, 1)", "distance_to_the_next_valence_band_eV": 0.12}, "ground_state": {"method": "r²SCAN", "program": "dft", "energy_above_hull_meV_per_atom": 0, "magnetic_order": "none"}, "notes_on_the_results": {"notes": ["Electrons, whose edge lies at the zone-boundary point k = (0, 0, 1): 6.84 mₑ along a, 23.3 along c and 51 along b, with a harmonic mean of 14.4. Their density-of-states mass, with all bands and valleys, is 8.84 mₑ. At the edge's own wavevector, the next band lies 0.23 eV higher. Among the states within 0.1 eV of the edge, that vertical distance falls to about 0.02 eV."], "on_the_method": {"known_error": "We have no test on bands as narrow as its electrons' and holes', whose masses depend strongly on the functional, and whose real carriers often hop as small polarons."}}, "run_times": {"this_property": ["r²SCAN single point with band energies (12 atoms, 48 k-points, bands at 48 k-points): 20 s on 4 vCPUs (Intel Xeon).", "r²SCAN single point with band energies, 3 runs (12 atoms, 48 k-points): from 11 s (bands at 173 k-points) to 26 s (bands at 320 k-points) on 16 vCPUs (Intel Xeon), summing to 60 s.", "BoltzTraP2, band interpolation and Boltzmann transport (12 atoms, 6 bands, 193 irreducible k-points): 4 s on 4 vCPUs (AMD EPYC).", "Together these used 18 vCPU-minutes."]}}